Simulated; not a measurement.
{"material": "Fm-3m Cs₂PtCl₆(111) on R-3 CrGeTe₃(0001)", "family": "junctions of semiconductors and insulators", "design": {"substrate": "CrGeTe3", "film": "Cs2PtCl6", "fit": 1}, "method": "One abrupt interface between two stoichiometric slabs in vacuum, at 0 K, with the film strained to the substrate. Indices are on the axes of each space group's standard setting. Each crystal was relaxed beforehand in r²SCAN+rVV10 in VASP. The learned potential PET-MAD ranked its faces and endings, and with D3 chose the arrangement, and but for magnetic metals and some other magnets set the film's thinning and inner displacements and each slab's far face, which DFT holds as they are. r²SCAN+rVV10 in our DFT code (PAW, 480 eV, dipole correction) relaxed up to 6 Å on each side of the interface, and the same atoms of each slab alone, for up to three pairs of endings. The values are those of the pair with the highest work of separation less the cost of its two cuts, which is the potential's less what the bare slabs gain in DFT. Band edges are those of the unstrained bulk crystals in HSE06, plus any spin–orbit shift, lined up by the atoms' potentials in each slab's middle, and followed to the interface along any field there. The spin–orbit shifts of CrGeTe₃ are HSE06's own, on that build. They're how far the whole zone's edges move, against the mean potential, when the coupling is turned on. The spin–orbit shifts of Cs₂PtCl₆ are from r²SCAN in VASP.", "check_against_measurements": {"summary": "The valence offsets were compared with published measurements on 103 pairs, whatever face was measured, and the conduction offsets on 40, many of them derived from measured gaps. They were 0.91 and 0.93 eV off (root mean square). Half of the valence offsets were within 0.38 eV, but 19 missed by over 1 eV, and the worst by 3.9 eV. Sorted afterwards, those with a face that is said to be made neutral by a partly filled plane, or with a warning of a field, did no better than predicting no change, and those with a gap of over 6 eV were about 1.2 eV off. The work and the dipole are unchecked. About a fifth of the library was added after this comparison: most of its magnets, ordered alloys and semimetals, every crystal of over 24 atoms, and those with Pr, Nd or a noble gas.", "properties": {"valence offset": {"bar": "missed, with a mean error in a change of 0.92 eV, against a bar of 0.35 and 1.76 for predicting no change", "least_change_taken_as_resolved": "0.95 eV"}, "conduction offset": {"bar": "missed, with a mean error in a change of 0.70 eV, against a bar of 0.35 and 1.42 for predicting no change", "least_change_taken_as_resolved": "0.95 eV"}}}, "known_limit": "Our DFT code often warns that a k-mesh, which is shifted off Γ, lacks the crystal's symmetry. For 107 bulk crystals with that warning, the HSE06 gaps were within 0.1 eV of VASP's. Its effect on the slabs is untested.", "warnings": ["HSE06 can miss a magnet's gap by over 1 eV. It makes those of iron(III)'s and chromium(III)'s oxides too wide, and those of manganese(II)'s compounds too narrow.", "Nothing tests how far the two crystals would react in time, or whether this interface could be grown. Other faces, endings or oxygen contents can give very different values."], "caution": "Some of these results are doubtful; see the notes after them.", "substrate": {"formula": "CrGeTe3", "space_group": "R-3", "lattice_lengths_A": [6.875, 6.875, 20.793], "face": "(0001)", "cells_in_the_ending": 1, "outer_planes_before_relaxing": "Te₃, Ge at 0.5 Å, Cr₂ at 1.7 Å, Ge at 2.9 Å", "on_the_relaxed_bare_face": "each element's outermost atom lies at a depth of 0.0 Å for Te, 0.5 Å for Ge and 1.7 Å for Cr", "hse06_gap_eV": 0.55, "r2scan_rvv10_gap_without_spin_orbit_coupling_eV": 0.65, "spin_orbit_coupling_included": true, "bare_ionisation_energy_eV": 5.11, "bare_electron_affinity_eV": 4.56}, "film": {"formula": "Cs2PtCl6", "space_group": "Fm-3m", "lattice_lengths_A": [10.153, 10.153, 10.153], "face": "(111)", "cells_in_the_ending": 1, "outer_planes_before_relaxing": "CsCl₃, Pt at 1.5 Å, CsCl₃ at 2.8 Å", "on_the_relaxed_bare_face": "each element's outermost atom lies at a depth of 0.0 Å for Cs, 0.2 Å for Cl and 1.5 Å for Pt", "note": "The lattice lengths are the unstrained crystal's, and the bare levels the strained film's.", "hse06_gap_eV": 3.15, "r2scan_rvv10_gap_without_spin_orbit_coupling_eV": 2.18, "spin_orbit_coupling_included": true, "bare_ionisation_energy_eV": 7.15, "bare_electron_affinity_eV": 4.0}, "fit": "1 cell of Cs₂PtCl₆(111) on 1 of CrGeTe₃(0001), with [1-10] along [2-1-10], in 40.9 Å² and 76 atoms; the film is strained by −4.2% and −4.2% in the plane and +2.7% along its normal", "values": {"valence_offset_eV": -2.42, "conduction_offset_eV": 0.18, "work_of_separation_J_per_m2": 0.22, "shortest_distance_across_A": 3.77, "interface_dipole_eV": -0.38, "alignment": "straddling (type I), with the lower conduction edge in CrGeTe₃ and the higher valence edge in CrGeTe₃"}, "standard_errors": {}, "definitions": {"valence_offset_eV": "The film's valence edge less the substrate's.", "conduction_offset_eV": "The film's conduction edge less the substrate's.", "work_of_separation_J_per_m2": "The energy to part the interface into two relaxed slabs, with the film still strained.", "shortest_distance_across_A": "The shortest distance between an atom of the substrate and one of the film.", "interface_dipole_eV": "How far joining raises the film's levels against the substrate's, from where a common vacuum level puts them."}, "search": ["the learned potential PET-MAD, with D3's dispersion, relaxed 32 placings, and has a work of separation of 0.22 J/m² for this one", "CrGeTe₃ ends, before relaxing and in one cell of its face, in Te₃, Ge at 0.5 Å, Cr₂ at 1.7 Å, Ge at 2.9 Å", "Cs₂PtCl₆ ends, before relaxing and in one cell of its face, in CsCl₃, Pt at 1.5 Å, CsCl₃ at 2.8 Å", "the potential has no spin, and was given Al in place of Cr", "in the search, magnetic CrGeTe₃ kept its bulk's structure throughout"], "other_endings": [], "bonding": "shortest distance across 3.77 Å (Cs–Te, the film's atom first); contacts within 1.17 times their covalent radii and 0.7 Å of both atoms' shortest: Cs–Te 2.4 per nm² at 3.77 Å", "magnetism": ["bulk CrGeTe₃ is ferromagnetic, with 3.3 µB on Cr and 3.0 µB for each formula unit, which came lowest from 8 collinear starts in VASP's r²SCAN before it was relaxed, though another nearly ties with it; longer and non-collinear orders weren't tried, and the real crystal's may differ", "in our DFT code's spheres, which differ from VASP's, its magnetic atoms nearest the interface have 3.2 µB on Cr, against 3.2 µB on Cr at the bare face; inside the slab they have 3.2 µB on Cr", "CrGeTe₃'s spin–orbit shifts are for one arbitrary direction of its spins", "with spins started as in the bulk, the joined cell has 24.0 µB, and its parts 24.0"], "moments_of_the_structures_atoms_bohr_magnetons": [-0.09, -0.09, -0.09, 0.03, 3.2, 3.19, 0.03, -0.09, -0.09, -0.09, -0.09, -0.09, -0.09, 0.03, 3.2, 3.2, 0.03, -0.09, -0.09, -0.09, -0.09, -0.09, -0.09, 0.03, 3.2, 3.2, 0.03, -0.09, -0.09, -0.09, -0.09, -0.09, -0.09, 0.03, 3.19, 3.19, 0.03, -0.1, -0.09, -0.09, 0.0, 0.0, 0.0, 0.0, 0.0, -0.0, -0.0, -0.0, 0.0, -0.0, 0.0, 0.0, 0.0, 0.0, 0.0, 0.0, 0.0, -0.0, -0.0, 0.0, -0.0, -0.0, 0.0, -0.0, -0.0, 0.0, -0.0, -0.0, -0.0, 0.0, -0.0, -0.0, -0.0, -0.0, -0.0, -0.0], "structure": {"cell_A": [[6.875, 0.0, 0.0], [3.438, 5.954, 0.0], [0.0, 0.0, 64.0]], "symbols": "Te Te Te Ge Cr Cr Ge Te Te Te Te Te Te Ge Cr Cr Ge Te Te Te Te Te Te Ge Cr Cr Ge Te Te Te Te Te Te Ge Cr Cr Ge Te Te Te Cs Cl Cl Cl Pt Cl Cl Cl Cs Cs Cl Cl Cl Pt Cl Cl Cl Cs Cs Cl Cl Cl Pt Cl Cl Cl Cs Cs Cl Cl Cl Pt Cl Cl Cl Cs", "substrate_atoms": 40, "positions_from_the_learned_potential_A": [[2.15, 0.2, 7.57], [5.62, 1.76, 7.57], [2.54, 3.99, 7.57], [6.88, 3.97, 8.11], [3.44, 1.98, 9.28], [6.88, 0.0, 9.32], [6.88, 3.97, 10.49], [1.29, 1.78, 11.03], [4.69, 0.22, 11.03], [4.34, 3.95, 11.03], [9.03, 4.17, 14.51], [5.62, 5.73, 14.51], [5.97, 2.0, 14.51], [3.44, 1.98, 15.04], [3.44, 5.95, 16.21], [6.88, 3.97, 16.25], [3.44, 1.98, 17.42], [8.16, 5.75, 17.96], [4.69, 4.19, 17.96], [7.78, 1.96, 17.96], [5.59, 2.19, 21.44], [2.19, 3.75, 21.44], [2.54, 0.02, 21.44], [3.44, 5.95, 21.97], [6.88, 3.97, 23.14], [3.44, 1.98, 23.18], [3.44, 5.95, 24.35], [4.72, 3.77, 24.89], [8.13, 2.21, 24.89], [7.78, 5.93, 24.89], [2.15, 0.2, 28.37], [5.62, 1.76, 28.37], [2.54, 3.99, 28.37], [6.88, 3.97, 28.9], [3.44, 1.98, 30.07], [6.88, 0.0, 30.12], [6.88, 3.97, 31.28], [1.29, 1.78, 31.82], [4.69, 0.22, 31.82], [4.34, 3.95, 31.82], [4.76, 3.27, 56.43], [2.97, 0.33, 56.26], [6.55, 0.33, 56.26], [8.2, 3.18, 56.26], [1.32, 1.28, 54.9], [6.55, 2.23, 53.54], [2.96, 2.23, 53.53], [4.75, 5.34, 53.54], [8.19, 5.25, 53.29], [1.31, 1.28, 50.39], [2.95, 4.31, 50.22], [6.55, 4.31, 50.22], [4.75, 1.19, 50.21], [8.19, 5.25, 48.85], [3.12, 0.25, 47.48], [6.38, 0.24, 47.48], [8.19, 3.36, 47.48], [4.75, 3.27, 47.31], [8.18, 5.25, 44.36], [6.39, 2.32, 44.2], [3.12, 2.33, 44.2], [4.75, 5.16, 44.19], [4.75, 3.27, 42.83], [3.12, 4.22, 41.46], [6.38, 4.21, 41.46], [4.75, 1.38, 41.46], [1.31, 1.29, 41.29], [4.77, 3.29, 38.39], [2.96, 0.36, 38.14], [6.59, 0.36, 38.13], [8.21, 3.17, 38.16], [1.34, 1.31, 36.74], [6.56, 2.26, 35.38], [2.99, 2.26, 35.38], [4.78, 5.39, 35.34], [8.22, 5.25, 35.46]], "relaxed_positions_A": [[2.15, 0.2, 7.57], [5.62, 1.76, 7.57], [2.54, 3.99, 7.57], [6.88, 3.97, 8.11], [3.44, 1.98, 9.28], [6.88, 0.0, 9.32], [6.88, 3.97, 10.49], [1.29, 1.78, 11.03], [4.69, 0.22, 11.03], [4.34, 3.95, 11.03], [9.03, 4.17, 14.51], [5.62, 5.73, 14.51], [5.97, 2.0, 14.51], [3.44, 1.98, 15.04], [3.44, 5.95, 16.21], [6.88, 3.97, 16.25], [3.44, 1.98, 17.42], [8.16, 5.75, 17.96], [4.69, 4.19, 17.96], [7.78, 1.96, 17.96], [5.59, 2.19, 21.44], [2.19, 3.75, 21.44], [2.54, 0.02, 21.44], [3.44, 5.95, 21.97], [6.88, 3.97, 23.14], [3.44, 1.98, 23.18], [3.44, 5.95, 24.35], [4.72, 3.77, 24.89], [8.13, 2.21, 24.89], [7.78, 5.93, 24.89], [2.16, 0.2, 28.37], [5.62, 1.77, 28.37], [2.54, 3.98, 28.37], [6.88, 3.97, 28.9], [3.43, 1.99, 30.07], [6.88, 0.0, 30.1], [6.87, 3.96, 31.28], [1.28, 1.78, 31.83], [4.69, 0.22, 31.79], [4.34, 3.95, 31.83], [4.77, 3.27, 56.39], [2.97, 0.34, 56.23], [6.56, 0.34, 56.23], [8.2, 3.18, 56.23], [1.33, 1.29, 54.87], [6.56, 2.24, 53.51], [2.96, 2.23, 53.5], [4.76, 5.34, 53.5], [8.2, 5.25, 53.25], [1.32, 1.29, 50.35], [2.96, 4.31, 50.18], [6.56, 4.32, 50.19], [4.75, 1.19, 50.18], [8.19, 5.26, 48.81], [3.12, 0.25, 47.44], [6.39, 0.25, 47.44], [8.19, 3.37, 47.44], [4.76, 3.27, 47.27], [8.19, 5.26, 44.33], [6.39, 2.33, 44.16], [3.12, 2.33, 44.17], [4.75, 5.16, 44.16], [4.76, 3.27, 42.79], [3.12, 4.22, 41.42], [6.39, 4.22, 41.42], [4.76, 1.38, 41.42], [1.32, 1.29, 41.25], [4.77, 3.28, 38.36], [2.96, 0.36, 38.14], [6.58, 0.36, 38.14], [8.21, 3.18, 38.17], [1.34, 1.31, 36.76], [6.56, 2.26, 35.41], [2.99, 2.25, 35.41], [4.78, 5.39, 35.37], [8.22, 5.25, 35.44]], "largest_force_eV_per_A": 0.059}, "notes_on_the_results": {"warnings": ["The comparison with measurements had no search of the whole zone, and took every spin–orbit shift from r²SCAN, so it doesn't test how the edges of CrGeTe₃ are found here."]}, "run_times": ["structure search with the learned potential PET-MAD and D3 (76 atoms): 135 s on 16 vCPUs (AMD EPYC).", "r²SCAN+rVV10 potentials and edges of a bulk crystal in our DFT code, 2 runs (9 to 10 atoms): 8 to 16 s each on 16 vCPUs (AMD EPYC).", "HSE06 band edges of a bulk crystal in our DFT code, 2 runs (9 to 10 atoms): 10 to 57 s each on 16 vCPUs (AMD EPYC, Intel Xeon).", "r²SCAN+rVV10 relaxation of a slab in our DFT code, 3 runs (36 to 76 atoms): 61 to 520 s each on 16 vCPUs (AMD EPYC).", "r²SCAN+rVV10 single point of a slab in our DFT code, 3 runs (36 to 76 atoms): 28 to 316 s each on 16 vCPUs (AMD EPYC).", "HSE06 band edges of CrGeTe₃, at listed points and over the zone, in our DFT code (10 atoms): 70 s on 16 vCPUs (AMD EPYC).", "HSE06 band edges of CrGeTe₃ over the zone, without and with spin–orbit coupling, each started from r²SCAN, in our DFT code (10 atoms): 4,321 s on 16 vCPUs (Intel Xeon).", "HSE06 band edges of Cs₂PtCl₆, at listed points and over the zone, in our DFT code (9 atoms): 18 s on 16 vCPUs (AMD EPYC)."]}